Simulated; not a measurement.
{"series": "Local modes of Y_Hf–H_i(-2) across hosts", "what_changes": "the host", "about": "These values are gathered from the members' own records, and the series may have further members that aren't given here. A pair of members is compared in the methods that have both. The methods disagree on it if two put it in opposite orders, each by more than any stated margin, and it's otherwise too close to tell if one is within that margin. Signs are counted likewise. A percentage is null where the mean size is within the margin. Agreement between methods doesn't show that they're right.", "quantities": [{"quantity": "the harmonic wavenumber of the highest local vibrational mode of the defect's light atoms and their neighbours, in cm⁻¹", "methods_and_checks": ["Plane-wave PAW DFT in VASP, by finite displacements, in cells of 64 to 224 sites. Each method relaxes the defect itself, on one fixed lattice. A mode counts as local only outside the host's phonon bands, so a defect with none may still vibrate faster than one whose mode lies in a gap between them. Another method's value is for the mode that is highest in r²SCAN, though it may not be that method's own highest. It's r²SCAN's value times their ratio, which may be from a smaller cell or fewer k-points. A small v is a vacancy. For modes of H, r²SCAN passed a check against 43 measured lines, mostly stretches, in Si, Ge, III–V and II–VI compounds and oxides. Taking the anharmonic fundamental where one is given, it was 3.3% off on average and 12% at worst, and its changes between defects in one host were 15% off, with the right sign in all 61 that were over 3%. Ten of those stretches have only a harmonic value, which was 5% too high on average. With the same anharmonic shifts, HSE06 was about 4% off (mostly too high), PBEsol 6% (mostly too low) and RPBE 3%."], "members": [{"member": "Hf₀.₅Zr₀.₅O₂ in hafnia's polar orthorhombic form, with Hf and Zr in alternate (001) planes", "note": "In r²SCAN it lies 90% above the host's phonon bands. The light atom with the largest share is H (98%), which is nearest to Zr at 1.99 Å and Hf at 2.09 Å.", "r²SCAN": 1488.0, "HSE06": 1484.0, "PBEsol": 1434.0, "RPBE": 1477.0}, {"member": "polar orthorhombic HfO₂", "note": "In r²SCAN it lies 91% above the host's phonon bands. The light atom with the largest share is H (98%), which is nearest to Hf at 1.99 Å and Hf at 2.07 Å.", "r²SCAN": 1502.0, "HSE06": 1493.0, "PBEsol": 1447.0, "RPBE": 1494.0}], "agreement": {"margin": 10.0, "all methods": {"on_each_member's_sign": {"agree": 2, "disagree": 0}, "on_each_pair's_order": {"agree": 0, "disagree": 0, "too_close_to_tell": 1}}, "HSE06 against r²SCAN": {"on_each_member's_sign": {"agree": 2, "disagree": 0}, "on_each_pair's_order": {"agree": 0, "disagree": 0, "too_close_to_tell": 1}, "mean_difference": -6.5, "mean_absolute_difference_as_percent_of_the_mean_size": 0.4, "mean_absolute_difference_in_changes_between_members_as_percent_of_their_mean_size": 35.7}, "PBEsol against r²SCAN": {"on_each_member's_sign": {"agree": 2, "disagree": 0}, "on_each_pair's_order": {"agree": 1, "disagree": 0}, "mean_difference": -54.5, "mean_absolute_difference_as_percent_of_the_mean_size": 3.6, "mean_absolute_difference_in_changes_between_members_as_percent_of_their_mean_size": 7.1}, "RPBE against r²SCAN": {"on_each_member's_sign": {"agree": 2, "disagree": 0}, "on_each_pair's_order": {"agree": 1, "disagree": 0}, "mean_difference": -9.5, "mean_absolute_difference_as_percent_of_the_mean_size": 0.6, "mean_absolute_difference_in_changes_between_members_as_percent_of_their_mean_size": 21.4}}}]}